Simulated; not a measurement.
{"title": "H dissolved in hexagonal MoC, between its sites and at its vacancies", "series": ["H in conducting carbides, at vacancies", "H in conducting carbides, between the sites", "Light impurities in hexagonal MoC, at C vacancies", "Light impurities in hexagonal MoC, at Mo vacancies", "Light impurities in hexagonal MoC, between the sites"], "method": "Plane-wave PAW DFT in VASP 6.6.1, in a neutral periodic cell of the ideal crystal, of fixed size, with no spin–orbit coupling. The supercells have no spin, though PBEsol tested the guest's main structures for a moment. The learned potentials PET-OMat-S 1.0 and PET-MAD-S 1.6 proposed structures and shaped the optimiser's steps, and give none of the values. r²SCAN relaxed them with quicker settings: a coarse 2×2×2 k-mesh, a smearing of 0.2 eV, a cutoff of 400 eV, and softer PAW datasets, some with fewer semicore shells. Those also gave the guest's force constants, by central differences with the host held still. Its final energies are single points at 500 eV, with the recommended or harder datasets, on a 5×5×5 mesh in the coarse mesh's density (Harris's energy), extrapolated from a smearing of 0.1 eV to none. For those each structure was given any symmetry that it had within 0.1 Å, and stretched to those datasets' lattice, which was relaxed at 800 eV. r²SCAN+rVV10, PBEsol and RPBE gave single points at those structures on the coarse mesh, stretched to each one's own lattice (for r²SCAN+rVV10 only to first order, by the pressure), and take r²SCAN's correction for the mesh and its force constants. Each relaxed its own gases and elements.", "search": "Each potential relaxed the guest from starts all over the crystal and within 2.8 Å of each vacancy, and shook the lowest forms. Forms with a neighbour of another element in the vacancy, and the guest at that neighbour's site, were also sought. r²SCAN screened the unlike low ones by single points, and relaxed the likeliest. A lower form can be missed, and the guest meets no other defect or guest. Twenty random cases were searched again, harder and from another seed but with the same potentials. They gave no lower interstitial, and one trap that was 0.04 eV lower. ", "definitions": "A solution energy is that of putting one guest atom in the crystal, in the lowest form found, and is positive where that costs energy. It's static unless it has the zero-point energies, of the guest and the gas alone. At a vacancy the guest may take the empty site or lie beside it, and the removed atom joins its own pure element (diamond; body-centred cubic Mo), so those energies are lower in a crystal that is poor in that element, and the sites are not for one equilibrium. A binding energy is that gained when an interstitial guest meets a vacancy that is already there. A solubility is the guests per host atom in equilibrium with 1 bar of each named gas, for an ideal gas and guests that don't meet. Above about −2 it only says how far the guest's activity must fall for the solution to be dilute, and any compound that the guest forms with the host would cap it. Values at a temperature count the guest's own harmonic vibrations and its equivalent places, but not the host's vibrations, expansion, melting or changes of phase, which can be worth a decade or two. A relaxation volume is the defect's swelling of the crystal at a fixed shape: the rise in the cell's pressure times its volume, over the bulk modulus for an even scaling of the perfect crystal. A free crystal's can differ much where the crystal is anisotropic or its atoms shift under pressure, and a small one even in sign. The strain energy is roughly what the even swelling would release, and hasn't been taken off.", "known_errors": "We found no sound measurement for this sort of guest and host, so these values are unchecked. In tests, a still finer mesh moved solution and binding energies by up to 0.07 eV (6%) in eight cases, harder datasets at 600 eV by up to 0.04 eV (1%) in six, and a self-consistent density moved five solution energies by up to 0.03 eV (1%). Seventeen metals' vacancies were within 3% of a second program's. The fine mesh's own correction can be 0.6 eV (20 to 60%), so the other methods, which borrow it, aren't wholly independent. The cell's size wasn't tested. Relaxation volumes come from the coarse mesh, and were up to 12% off for five interstitials, and probably about 20% for copper's vacancy, though one doubtful test gave 50%.", "host": {"name": "hexagonal MoC", "structure": "WC type", "space_group": "P-6m2 (187)", "r²SCAN lattice constants, Å": [2.914, 2.914, 2.819], "r²SCAN bulk modulus, under a uniform stretch with no relaxation, GPa": 364, "supercell": "128 sites, about 11 Å or more from their images", "formation energy, eV per atom": {"r²SCAN": -0.2, "r²SCAN+rVV10": -0.21, "PBEsol": -0.22, "RPBE": -0.18}, "r²SCAN mean Bader charges, e": {"Mo": 1.29, "C": -1.29}}, "forms": {"as an interstitial": {"solution energy, eV": {"from H₂ gas": {"static": {"r²SCAN": 0.57, "r²SCAN+rVV10": 0.53, "PBEsol": 0.47, "RPBE": 0.76}, "with zero-point energies": {"r²SCAN": 0.7, "r²SCAN+rVV10": 0.67, "PBEsol": 0.61, "RPBE": 0.89}}}, "agreement": "r²SCAN, r²SCAN+rVV10, PBEsol and RPBE put the static solution energy from H₂ gas from 0.47 to 0.76 eV, a spread of 51% of r²SCAN's value.", "log₁₀ of the solubility in this form": {"under H₂": {"100 °C": {"r²SCAN": -12.5, "r²SCAN+rVV10": -12.0, "PBEsol": -11.3, "RPBE": -15.1}, "400 °C": {"r²SCAN": -8.6, "r²SCAN+rVV10": -8.3, "PBEsol": -7.9, "RPBE": -10.0}, "800 °C": {"r²SCAN": -6.8, "r²SCAN+rVV10": -6.6, "PBEsol": -6.4, "RPBE": -7.7}}}, "r²SCAN's lowest form": {"form": "The guest lies 1.68 Å from the nearest site, which is one of Mo.", "guest's nearest atoms' distances, Å": {"Mo": [1.73, 1.73, 1.73], "C": [2.22, 2.22, 2.22, 2.22, 2.22, 2.22]}, "guest's Bader charge, e": -0.33, "guest's Bader volume, Å³": 2.9, "quanta of the guest's vibrations, meV": [52, 244, 244], "relaxation volume, Å³": 2.1, "strain energy of the fixed cell, eV": 0.0, "atoms around the guest (x y z from it, Å)": "Mo -1.50 -0.87 0.00; Mo 0.00 1.73 0.00; Mo 1.50 -0.87 0.00; C 1.48 0.85 -1.42; C 1.48 0.85 1.42; C 0.00 -1.71 -1.42; C 0.00 -1.71 1.42; C -1.48 0.85 -1.42; C -1.48 0.85 1.42; Mo -1.46 -0.84 -2.82; Mo -1.46 -0.84 2.82; Mo 0.00 1.68 -2.82; Mo 0.00 1.68 2.82; Mo 1.46 -0.84 -2.82; Mo 1.46 -0.84 2.82; Mo 0.00 -3.37 0.00; Mo -2.92 1.69 0.00; Mo 2.92 1.69 0.00"}}, "at the C vacancy": {"lone vacancy's formation energy, eV": {"r²SCAN": 2.05, "r²SCAN+rVV10": 2.13, "PBEsol": 2.08, "RPBE": 1.83}, "solution energy, with the making of the vacancy, eV": {"from H₂ gas": {"static": {"r²SCAN": 2.03, "r²SCAN+rVV10": 2.06, "PBEsol": 1.93, "RPBE": 2.03}, "with zero-point energies": {"r²SCAN": 2.03, "r²SCAN+rVV10": 2.05, "PBEsol": 1.93, "RPBE": 2.03}}}, "binding energy, eV": {"static": {"r²SCAN": 0.58, "r²SCAN+rVV10": 0.6, "PBEsol": 0.62, "RPBE": 0.56}, "with zero-point energies": {"r²SCAN": 0.72, "r²SCAN+rVV10": 0.74, "PBEsol": 0.76, "RPBE": 0.7}}, "agreement": "r²SCAN, r²SCAN+rVV10, PBEsol and RPBE put the static binding energy from 0.56 to 0.62 eV, a spread of 10% of r²SCAN's value.", "log₁₀ of the vacancies per host atom that would trap half of the guests": {"100 °C": {"r²SCAN": -10.1, "r²SCAN+rVV10": -10.3, "PBEsol": -10.6, "RPBE": -9.7}, "400 °C": {"r²SCAN": -5.8, "r²SCAN+rVV10": -6.0, "PBEsol": -6.1, "RPBE": -5.6}, "800 °C": {"r²SCAN": -3.9, "r²SCAN+rVV10": -4.0, "PBEsol": -4.1, "RPBE": -3.8}}, "in r²SCAN": {"form": "The guest is on a site of C, 0.0 Å from its centre.", "guest's nearest atoms' distances, Å": {"Mo": [2.23, 2.23, 2.23, 2.23, 2.23, 2.23], "C": [2.81, 2.81, 2.89, 2.89, 2.89, 2.89, 2.89, 2.89]}, "guest's Bader charge, e": -0.47, "guest's Bader volume, Å³": 5.0, "quanta of the guest's vibrations, meV": [82, 88, 88], "relaxation volume, Å³": -0.1, "strain energy of the fixed cell, eV": 0.0, "atoms around the guest (x y z from it, Å)": "Mo 1.47 0.85 1.44; Mo 1.47 0.85 -1.44; Mo -1.47 0.85 1.44; Mo -1.47 0.85 -1.44; Mo 0.00 -1.69 1.44; Mo 0.00 -1.69 -1.44; C 0.00 0.00 -2.81; C 0.00 0.00 2.81; C 1.44 -2.50 0.00; C -1.45 2.50 0.00; C -1.44 -2.50 0.00; C -2.89 0.01 0.00; C 1.45 2.50 0.00; C 2.89 0.01 0.00"}}, "at the Mo vacancy": {"lone vacancy's formation energy, eV": {"r²SCAN": 5.93, "r²SCAN+rVV10": 6.14, "PBEsol": 6.24, "RPBE": 5.55}, "solution energy, with the making of the vacancy, eV": {"from H₂ gas": {"static": {"r²SCAN": 5.57, "r²SCAN+rVV10": 5.74, "PBEsol": 5.74, "RPBE": 5.37}, "with zero-point energies": {"r²SCAN": 5.69, "r²SCAN+rVV10": 5.85, "PBEsol": 5.86, "RPBE": 5.49}}}, "binding energy, eV": {"static": {"r²SCAN": 0.93, "r²SCAN+rVV10": 0.94, "PBEsol": 0.97, "RPBE": 0.93}, "with zero-point energies": {"r²SCAN": 0.95, "r²SCAN+rVV10": 0.96, "PBEsol": 0.99, "RPBE": 0.95}}, "agreement": "r²SCAN, r²SCAN+rVV10, PBEsol and RPBE put the static binding energy from 0.93 to 0.97 eV, a spread of 4% of r²SCAN's value.", "log₁₀ of the vacancies per host atom that would trap half of the guests": {"100 °C": {"r²SCAN": -13.8, "r²SCAN+rVV10": -14.0, "PBEsol": -14.3, "RPBE": -13.9}, "400 °C": {"r²SCAN": -8.1, "r²SCAN+rVV10": -8.2, "PBEsol": -8.4, "RPBE": -8.1}, "800 °C": {"r²SCAN": -5.5, "r²SCAN+rVV10": -5.5, "PBEsol": -5.7, "RPBE": -5.5}}, "in r²SCAN": {"form": "The guest lies 1.06 Å from the nearest site, which is one of C. Site with no atom of its own within 0.7 Å: Mo (1.2 Å from the guest).", "guest's nearest atoms' distances, Å": {"C": [1.15]}, "guest's Bader charge, e": 0.05, "guest's Bader volume, Å³": 3.4, "quanta of the guest's vibrations, meV": [78, 136, 290], "relaxation volume, Å³": -1.0, "strain energy of the fixed cell, eV": 0.0, "atoms around the guest (x y z from it, Å)": "C -0.91 -0.53 -0.46; Mo 0.65 0.38 -1.81; C 2.19 -0.53 -0.52; C 0.64 2.16 -0.52; Mo -0.85 -2.17 0.98; Mo -2.30 0.35 0.98; C -0.95 -0.55 2.42; Mo -0.83 -2.16 -1.86; Mo -2.29 0.36 -1.86; C 0.62 -3.00 -0.44; C -2.28 2.04 -0.44; Mo 2.09 -2.13 0.96; Mo -0.80 2.87 0.96; C 2.18 -0.54 2.42; C 0.63 2.16 2.42; C -0.82 -0.47 -3.26"}}}, "run_times": ["a perfect crystal, relaxed in r²SCAN in VASP, 4 runs (1 to 2 atoms): 68 to 170 s each on 32 vCPUs (AMD EPYC).", "a perfect crystal, relaxed in PBEsol in VASP, 3 runs (1 to 2 atoms): 40 to 88 s each on 32 vCPUs (AMD EPYC).", "a perfect crystal, relaxed in RPBE in VASP, 3 runs (1 to 2 atoms): 35 to 315 s each on 32 vCPUs (AMD EPYC, Intel Xeon).", "a perfect crystal, relaxed in r²SCAN+rVV10 in VASP, 3 runs (1 to 2 atoms): 50 to 160 s each on 32 vCPUs (AMD EPYC).", "a reference gas, relaxed in r²SCAN in VASP, with its vibrations (2 atoms): 197 s on 16 vCPUs (AMD EPYC).", "a reference gas, relaxed in PBEsol in VASP, with its vibrations (2 atoms): 195 s on 16 vCPUs (AMD EPYC).", "a reference gas, relaxed in RPBE in VASP, with its vibrations (2 atoms): 90 s on 16 vCPUs (AMD EPYC).", "a reference gas, relaxed in r²SCAN+rVV10 in VASP, with its vibrations (2 atoms): 550 s on 16 vCPUs (AMD EPYC).", "single points in r²SCAN and r²SCAN+rVV10 in VASP, with Bader charges by critic2, and r²SCAN's levels on the fine mesh, 8 runs (127 to 129 atoms): 3,523 to 5,039 s each on 32 vCPUs (AMD EPYC, Intel Xeon).", "a PBEsol single point in VASP, on the coarse mesh, 8 runs (127 to 129 atoms): 548 to 873 s each on 16 vCPUs (AMD EPYC, Intel Xeon).", "a RPBE single point in VASP, on the coarse mesh, 8 runs (127 to 129 atoms): 827 to 1,284 s each on 16 vCPUs (AMD EPYC).", "a search for forms and paths with the learned potential PET-OMat-S 1.0, which only proposes structures (129 atoms): 500 s on 8 vCPUs (AMD EPYC).", "a search for forms and paths with the learned potential PET-MAD-S 1.6, which only proposes structures (129 atoms): 702 s on 8 vCPUs (AMD EPYC).", "the choice of the next runs, with any further paths from the learned potential PET-OMat-S 1.0, 10 runs: 1 to 169 s each on 4 vCPUs (AMD EPYC, Intel Xeon).", "a r²SCAN single point in VASP, to screen a proposed structure, 38 runs (127 to 129 atoms): 590 to 2,975 s each on 16 vCPUs (AMD EPYC, Intel Xeon).", "a r²SCAN relaxation in VASP, with the guest's force constants, 6 runs (128 to 129 atoms): 1,238 to 2,753 s each on 32 vCPUs (AMD EPYC).", "a r²SCAN search for a saddle in VASP, with the guest's force constants and a descent to its ends, 4 runs (129 atoms): 2,243 to 4,656 s each on 32 vCPUs (AMD EPYC, Intel Xeon).", "PBEsol single points in VASP, with and without spin, 4 runs (128 to 129 atoms): 1,906 to 2,609 s each on 16 vCPUs (AMD EPYC).", "a search for single sites' forms with the learned potential PET-MAD-S 1.6, which only proposes structures, 2 runs (127 atoms): 407 to 452 s each on 4 vCPUs (Intel Xeon).", "a search for single sites' forms with the learned potential PET-OMat-S 1.0, which only proposes structures, 2 runs (127 atoms): 267 to 269 s each on 4 vCPUs (Intel Xeon).", "a r²SCAN relaxation in VASP, 2 runs (127 atoms): 881 to 1,497 s each on 32 vCPUs (AMD EPYC).", "a search for the guest's forms at a vacancy with the learned potential PET-OMat-S 1.0, which only proposes structures, 4 runs (128 atoms): 111 to 171 s each on 8 vCPUs (AMD EPYC, Intel Xeon).", "a search for the guest's forms at a vacancy with the learned potential PET-MAD-S 1.6, which only proposes structures, 2 runs (128 atoms): 155 to 325 s each on 8 vCPUs (AMD EPYC, Intel Xeon)."]}